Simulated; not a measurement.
{"formula": "Eu2PdZn", "space_group": "Pmc2_1", "property": "Bader charges", "method": {"name": "r²SCAN, with Bader's analysis of the density", "program": "our DFT code", "known_error": "In our tests on over 100 crystals, our DFT code's and VASP's mean charges of an element differed by 0.01 e in the median, and by about 0.3 e at most, in perchlorates, where our DFT code's match a calculation with all the electrons."}, "notes": ["A Bader charge is not an oxidation state: in a salt it's usually smaller, and in an alloy it also counts how the atoms share the space.", "Our own script averages the atoms' charges, and gives any maximum of the density on a bond between two like atoms of a non-metal or metalloid to those atoms.", "Electrons between the atoms, as in an electride, count as an atom's unless the density has a maximum there.", "The remaining notes are on the crystal's structure and ground state.", "r²SCAN puts Eu's filled 4f levels too high, which narrows the gap of a compound of divalent Eu or closes it, and its volume can be 5% too small.", "r²SCAN can choose the wrong magnetic order in a metal."], "values": {"mean_charges_e": {"Eu": 1.12, "Pd": -1.48, "Zn": -0.77}, "mean_basin_volumes_Å3": {"Eu": 23.9, "Pd": 31.2, "Zn": 26.2}}, "structure": {"cell": {"a": 4.413, "b": 5.99, "c": 7.962}, "sites": [["Eu", "2a", 0, 0.1345, 0], ["Eu", "2b", 0.5, 0.381, 0.3579], ["Pd", "2a", 0, 0.3516, 0.6468], ["Zn", "2b", 0.5, 0.1345, 0.708]], "relaxed_in": "r²SCAN", "starting_structure": "a guess, made by putting other elements into another crystal's structure, and relaxing or resizing it with learned potentials"}, "ground_state": {"method": "r²SCAN", "program": "our DFT code", "energy_above_hull_meV_per_atom": 0, "magnetic_order": "ferromagnetic"}, "run_times": {"this_property": ["Our DFT code, r²SCAN single point with Bader charges (8 atoms, 432 k-points, spin-polarised): 90 s on 16 vCPUs (Intel Xeon)."]}}